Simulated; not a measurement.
{"property": "nucleation of a metal on a surface: a small cluster", "metal": "Ta", "atoms": 3, "substrate": "TiN(111), with a full layer of NH in the places of the next N", "series": ["Ta clusters on TiN(111), with a full layer of NH in the places of the next N, by the number of atoms", "Clusters of 3 atoms on TiN(111), with a full layer of NH in the places of the next N, by the metal", "Clusters of 3 Ta atoms, by the substrate"], "slab": "The slab was cut from the bulk crystal, with 7 atomic layers, of which 4 are Ti. The lowest 3 are held at the bulk's places. A held layer of O covers its back. Its cell has 120 atoms. The full, ordered layer is an idealised ending.", "method": "Plane-wave PAW DFT, with a dipole correction, a 3×3 k-mesh and 0.15 eV of Gaussian smearing, from which the energies are extrapolated to none. r²SCAN+rVV10 (cutoff 570 eV) chose the structures. RPBE (510 eV) and PBEsol (510 eV) relaxed those again wherever they give a value, with no wider search. All are on r²SCAN+rVV10's lattice. In the DFT code each final energy had a search for lower electronic states with collinear spins, which doesn't try every magnetic order. There is no spin–orbit, zero-point or thermal term, and no vibrations were calculated. The free atom is in each method's lowest state, which needn't be the real atom's.", "search": "The learned potentials PET-MAD-S v1.6.0 and PET-OMat-S v1.0.0 (with D3) and a third one relaxed 594 random, grown and altered starts, some of them as deep as the lone adatom, and any that split or came within 4.3 Å of its periodic image was dropped. r²SCAN+rVV10 at 450 eV on a 2×2 k-mesh shifted off Γ began to relax 19 of their low structures, and went on with 3, of which 2 had the full settings. A potential also chose some of the relaxations' steps, but every structure here ends on DFT's own forces (at most 0.06 eV/Å, or 0.08 in the other relaxed methods).", "definitions": "On the learned potentials most of this metal's clusters break bonds of this surface, so flat and heaped ones aren't compared. The energies are of the lowest structure that was met by relaxing clusters onto the surface, and include any reaction, so the binding against free atoms is only a lower bound. A positive binding is a gain.", "known_errors": "This method missed our own marks against measurements. In r²SCAN+rVV10, dimers' binding on metals had a median error of 47% (0.09 eV; always guessing the measured median gives 34%), too strong in 6 of 14, with the right sign in 10 of 11 changes over 0.1 eV. Lone atoms' binding, nearly all on metals, had a median error of 26% (0.53 eV; always guessing the measured median gives 15%), too strong in 21 of 26, with the right sign in 48 of 62 changes over 0.1 eV. Whether the flat cluster of six is the lower gave the observed wetting in 50 of 59 pairs, and wrongly said 'wets' in 9 and 'does not wet' in 0, while guessing that metals alone are wetted gets 50. No nitride, silica or passivated face was among these. A search of twice the effort from another seed, on 5 random pairs of this sort, ended over 0.1 eV lower for 3 of 10 structures and as much higher for 1 (by at most 0.6 eV, or 4% of that one's binding against free atoms).", "doubts": ["Some of these results are doubtful; see the notes after them."], "energies_eV": {"binding per atom, against lone adatoms": {"r²SCAN+rVV10": -0.03, "RPBE": -0.06, "PBEsol": 0.21}, "energy per atom over the bulk metal": {"r²SCAN+rVV10": -0.01, "RPBE": -0.02, "PBEsol": -0.09}, "binding per atom, against free atoms": {"r²SCAN+rVV10": 8.32, "RPBE": 7.49, "PBEsol": 9.02}}, "agreement_on_the_sign": {"binding per atom, against lone adatoms": "the methods disagree"}, "structures_in_r²SCAN+rVV10": {"surface_cell_ang": [[10.35, 0.0], [-5.17, 8.96]], "lowest": {"shape": "planar", "distances_between_neighbours_ang": [2.89, 2.98], "each_atom's_nearest_in_the_slab_ang": ["H 1.82, N 1.90, N 1.95, N 2.07, H 2.08", "H 1.91, H 1.94, N 1.97, N 2.06, N 2.06", "H 1.81, N 1.99, H 2.00, N 2.01, N 2.05"], "heights_over_the_clean_slab's_highest_atom_but_H_ang": [1.16, 1.18, 1.22], "slab_bonds_parted": {"H–N": 4}, "largest_move_of_a_slab_atom_but_H_ang": 0.23, "bader_charge_e": 6.27, "atoms'_Hirshfeld_moments_muB": [0.0, 0.0, 0.0], "moment_of_the_cell_muB": 0.0, "work_function_eV": 3.98, "binding_within_the_cluster_lifted_off_and_frozen_eV": 4.37, "binding_of_that_frozen_cluster_to_the_slab_eV": 20.59, "distance_to_its_periodic_image_ang": 5.2, "atoms_from_its_middle_ang": ["Ta 0.82 -2.51 -0.03", "Ta 0.81 0.48 0.00", "Ta -1.62 2.03 0.03"], "nearest_slab_atoms_ang": ["H -2.51 2.00 1.62", "H 0.66 -3.35 1.58", "N -0.77 -2.47 -1.07", "H 0.72 -0.91 1.30", "H -0.04 1.73 1.21", "N 1.72 -3.87 -1.09", "N -0.88 0.50 -1.03", "N -0.84 3.55 -0.97", "N -3.39 2.06 -1.01", "N 1.79 2.00 -0.99", "N 1.81 -1.00 -1.04", "H -4.11 2.16 -0.29", "H -0.48 4.27 -0.32", "H 2.10 2.69 -0.30", "Ti 0.02 -0.87 -2.30", "Ti 0.04 -3.98 -2.33", "Ti -2.50 0.56 -2.24", "Ti 2.65 0.48 -2.21", "Ti 2.65 -2.39 -2.26", "Ti 0.07 2.08 -2.33", "Ti -2.61 3.67 -2.24", "H -0.79 -5.34 -0.18"]}}, "lone_adatom": {"binding_against_the_free_atom_eV": {"r²SCAN+rVV10": 8.35, "RPBE": 7.55, "PBEsol": 8.81}, "in_r²SCAN+rVV10": {"each_atom's_nearest_in_the_slab_ang": ["H 1.82, H 1.85, N 1.92, N 1.92, N 2.15"], "heights_over_the_clean_slab's_highest_atom_but_H_ang": [1.18], "slab_bonds_parted": {"H–N": 2}, "largest_move_of_a_slab_atom_but_H_ang": 0.15, "bader_charge_e": 2.34, "atoms'_Hirshfeld_moments_muB": [0.0], "moment_of_the_cell_muB": 0.0, "work_function_eV": 4.09}}, "free_atom's_unpaired_electrons": {"r²SCAN+rVV10": 3.0, "RPBE": 3.0, "PBEsol": 3.0}, "bulk_metal_cohesive_energy_eV": {"r²SCAN+rVV10": 8.3, "RPBE": 7.48, "PBEsol": 8.93}, "clean_slab_in_r²SCAN+rVV10": {"work_function_eV": 2.51}, "other_runs": "Those of the lone adatom, the clean slab and the other references are in this pair's record of two atoms, and each smaller cluster's in its own.", "notes_on_the_results": {"doubts": ["On the learned potentials, bonds of the slab parted under 72% of the clusters of four that were let down on it. Such structures are many, so a lower one may well have been missed, for the lone adatom too."]}, "run_times": ["relaxations with a learned potential, and not DFT, 2 runs (123 atoms): 12 to 23 s each on one shared H100.", "search for a cluster's structures on the learned potential PET-MAD-S v1.6.0 (123 atoms): 1,309 s on 8 vCPUs (AMD EPYC).", "search for a cluster's structures on the learned potential PET-OMat-S v1.0.0 (123 atoms): 1,161 s on 8 vCPUs (AMD EPYC).", "r²SCAN+rVV10 points of a first look at a cluster, in the DFT code, 5 runs (123 atoms): 101 to 169 s each on 8 vCPUs (AMD EPYC, AMD EPYC 9755, Intel Xeon).", "r²SCAN+rVV10 points of a first look at a cluster (first steps chosen on PET-MAD-S v1.6.0, corrected to them), in the DFT code, 3 runs (123 atoms): 130 to 147 s each on 8 vCPUs (AMD EPYC, Intel Xeon).", "r²SCAN+rVV10 points of a first look at a cluster (first steps chosen on PET-OMat-S v1.0.0, corrected to them), in the DFT code, 4 runs (123 atoms): 112 to 145 s each on 8 vCPUs (AMD EPYC).", "r²SCAN+rVV10 points that relax a cluster (first steps chosen on PET-OMat-S v1.0.0, corrected to them), in the DFT code (123 atoms): 198 s on 8 vCPUs (AMD EPYC 9755).", "r²SCAN+rVV10 points that relax a cluster, with the search for lower states (first steps chosen on PET-OMat-S v1.0.0, corrected to them), in the DFT code (123 atoms): 3,322 s on 32 vCPUs (AMD EPYC 9755).", "search for a cluster's structures at the lone adatom's depth, on the learned potential PET-MAD-S v1.6.0, 3 runs (123 atoms): 110 to 133 s each on 16 vCPUs (Intel Xeon).", "search for a cluster's structures at the lone adatom's depth, on the learned potential PET-OMat-S v1.0.0, 3 runs (123 atoms): 133 to 146 s each on 16 vCPUs (AMD EPYC).", "r²SCAN+rVV10 points of a first look at a cluster (first steps chosen on PET-MAD-S v1.6.0, corrected to them), in the DFT code, 3 runs (123 atoms): 25 to 38 s each on one H100.", "r²SCAN+rVV10 points of a first look at a cluster (first steps chosen on PET-OMat-S v1.0.0, corrected to them), in the DFT code, 3 runs (123 atoms): 17 to 25 s each on one H100.", "r²SCAN+rVV10 points that relax a cluster (first steps chosen on PET-MAD-S v1.6.0, corrected to them), in the DFT code (123 atoms): 37 s on one H100.", "r²SCAN+rVV10 points that relax a cluster, with the search for lower states (first steps chosen on PET-MAD-S v1.6.0, corrected to them), in the DFT code (123 atoms): 79 s on one H100.", "RPBE points that relax a cluster, with the search for lower states (first steps chosen on PET-MAD-S v1.6.0, corrected to them), in the DFT code (123 atoms): 39 s on one H100.", "PBEsol points that relax a cluster, with the search for lower states (first steps chosen on PET-MAD-S v1.6.0, corrected to them), in the DFT code (123 atoms): 36 s on one H100.", "r²SCAN+rVV10 single points of a cluster lifted off its slab, with the search for lower states, in the DFT code (3 atoms): 26 s on one H100."]}